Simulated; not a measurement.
{"series": "Thermal ALD on Ni(111) with HI and then H2", "what_changes": "the metal's precursor", "about": "These values are gathered from the members' own records, and the series may have further members that aren't given here. A pair of members is compared in the methods that have both. The methods disagree on it if two put it in opposite orders, each by more than any stated margin, and it's otherwise too close to tell if one is within that margin. Signs are counted likewise. A percentage is null where the mean size is within the margin. Agreement between methods doesn't show that they're right.", "quantities": [{"quantity": "the lowest temperature at which the film grows, limited or not, in K", "methods_and_checks": ["Our own mean-field simulations of thermal ALD on one face of the film, every 25 °C from 50 to 650 °C, with rate constants from plane-wave DFT: rev-vdW-DF2's structures and vibrations, and each functional's single points. Doses are 10 Pa of the precursor for 2 s and 100 Pa of each co-reactant for 10 s. optB88-vdW is close kin to rev-vdW-DF2, and RPBE has no dispersion, which can give a molecule a false barrier to landing. The model has only the film's own surface and buries free carbon only where a quantity says so, so it can miss the decomposition that ends a real window. It assumes that by-products never return, so that an uphill cycle can run, that a dose of Si or B limits itself, and that just one layer of a compound film can react in a cycle, and mixes freely. It also assumes that H and a co-reactant's own species don't crowd the precursor's, though in DFT's layers they do. Many windows rest on that, so a note gives rev-vdW-DF2's value with shared crowding where it differs. Each cycle has its own list of steps, whose choice can change a carbon-bearing precursor's growth hundreds of times, and decide whether there is any. A full layer can jam, since a step's products need their whole size in it, which can give a false lack of growth. Growth can be very sensitive to those sizes: making one residue 7% smaller cut one cycle's a hundredfold, and giving fragments that differ only in H their own sizes, in place of one, moved some onsets by over 200 K, in several functionals alike. Growth counts as the film's where it's near its composition, the precursor doesn't go on depositing with its residues, and no one foreign solid stays favoured, with over one atom a nm² of its foreign elements on the face, through all the doses (in unlimited growth, the precursor's) of the last cycle, or of most of the last ones where they swing. One usually is after some dose, so a real film may be impure. Growth doesn't count as self-limited where a longer dose of the precursor, or of a co-reactant with Al or Zn, was found to raise the deposit steeply, to several layers. All four functionals put every checked deposition from a halide, a carbonyl or RuO4 too far uphill, by about half of its enthalpy's mean size, so a lack of growth, or etching, may be false even where they agree. This model missed our pass mark against published processes (70% of each outcome right, and temperatures within 50 K, better than guessing their median and 75% in order). So did an earlier version, whose cases guided its changes. It ran at its own doses, on flat faces, and is fitted to no case, but wasn't built blind to any. Growth counted, self-limited or not, at any temperature that the paper tried, unless one foreign solid stayed favoured. The figures are rev-vdW-DF2's. Its new cases are too few for a pass. Of 6 processes that grew the metal, it grew it in 3, but all of those are just old cases with one more dose. In 6 that grew an oxide or a nitride, it grew no metal, but nothing else either. For 7 precursors, its temperatures of decomposition were a mean 219 K from the published ones (42% of the absolute temperature; +162 K with its sign), or 120 K (23%; +40 K) if their carbon can become graphite, against 85 K for guessing their median. Many of the published ones are only upper bounds, and one is disputed. On the old cases, which are no test of the changes, it grew the metal in 19 of the 24 that did (RPBE in 4, and rev-vdW-DF2 in 2 if every adsorbate crowds every other), and wrongly in 3 of the 11 that didn't. It was off by 78 K (16%; +58 K) in 18 lowest reported temperatures of growth, against 47 K for guessing, and by 267 K (50%; +255 K) in 8 of decomposition, or 126 K (24%; +37 K) with graphite, against 86 K. Temperatures outside 50 to 650 °C count as those ends, and without graphite 9 of the 15 precursors didn't decompose below 650 °C. Most of the processes that grew the metal burn the ligands of Ru, Rh or Ir, and none confirms the model's growth from a chloride, or of a silicide or an aluminide. The model also missed our pass mark on published processes for Co, Cu, Ni, Pt, W and four nitrides, with no silicide or aluminide among them. They were listed beforehand, but the model was then changed after runs on closely related cycles, and a few weren't calculated. In rev-vdW-DF2 it grew the metal in 13 of 15 that did (7 if every adsorbate crowds every other, and 4 in RPBE), though two of those were only a Cu precursor's own decomposition. The count stayed at 13 until more of nitrogen's steps were added, which made it 14, but that came after these results had been seen, so the gain is no test. It grew the metal in just 2 of 12 more that had been set aside as poorer tests. It grew a conducting nitride in 2 of 10 that did, and only from 450 °C. Of 28 that gave an oxide, another nitride or nothing, it wrongly grew the conductor in 11 (4 with that crowding), and nothing in 14. With O₂ or O₃ as the only co-reactant, all 12 processes of Co, Cu, Ni and W really gave oxides, but it gave the metal in 7. It was off by a mean 122 K (23% of the absolute temperature; +89 K with its sign) in 11 lowest reported temperatures of growth, most of all on the nitrides, against 79 K for guessing their median. In 11 temperatures of decomposition, many only bounds and none on Cu or Ni, it was off by 264 K (51%; +264 K), or 135 K (26%; +84 K) with graphite, against 66 K. Those figures count as 650 °C the 2 that didn't grow below that, and the 7 that didn't decompose (1 with graphite)."], "members": [{"member": "Ni(CH2CHCH2)2", "note": "None up to 923 K in RPBE. With shared crowding, 498 K. The cycles already deposit from 398 K in rev-vdW-DF2 (solid C) and 373 K in r²SCAN+rVV10 (solid C), and only the favouring of that solid keeps this from counting. How much of it would form wasn't calculated. At 200 °C rev-vdW-DF2 favours solid C after Ni(CH2CHCH2)2, by 1.19 eV an atom; and C after HI, by 0.62 eV an atom. The model keeps such atoms on top, for another dose to remove, so a real film may be less pure, or that solid. The precursor's carbon has no sink in the model's main runs, so any that stays shuts the face, and limits the growth by assumption. A lack of deposition by the precursor alone, or a window's upper end, is therefore no sign that it's stable. Only bare C atoms and chains become graphite, so any other fragments can jam the face, and delay that by over 100 K. Up to 400 °C the film is etched as NiI2 in only some functionals (175 to 400 °C in RPBE), so that may be their error. At 175 °C that gas's vapour pressure is about 1e-7 Pa in rev-vdW-DF2, 1e-11 Pa in r²SCAN+rVV10, 1e-8 Pa in optB88-vdW and 1e8 Pa in RPBE.", "rev-vdW-DF2": 423.0, "r²SCAN+rVV10": 448.0, "optB88-vdW": 423.0}, {"member": "Ni(CH2CHCH2)Cp", "note": "None up to 923 K in RPBE. The cycles already deposit from 473 K in rev-vdW-DF2 (solid C), 423 K in r²SCAN+rVV10 (solid C) and 423 K in optB88-vdW (solid C), and only the favouring of that solid keeps this from counting. How much of it would form wasn't calculated. At 325 °C rev-vdW-DF2 favours solid C after Ni(CH2CHCH2)Cp, by 0.97 eV an atom; and C after HI, by 0.68 eV an atom. The model keeps such atoms on top, for another dose to remove, so a real film may be less pure, or that solid. The precursor's carbon has no sink in the model's main runs, so any that stays shuts the face, and limits the growth by assumption. A lack of deposition by the precursor alone, or a window's upper end, is therefore no sign that it's stable. In the other limit, if its carbon can also become graphite with no barrier, which may be too easy, the precursor alone first goes on depositing at 300 °C in rev-vdW-DF2. Only bare C atoms and chains become graphite, so any other fragments can jam the face, and delay that by over 100 K.", "rev-vdW-DF2": 548.0, "r²SCAN+rVV10": 523.0, "optB88-vdW": 548.0}, {"member": "Ni(CO)4", "note": "Perhaps lower in RPBE. With shared crowding, 323 K. The cycles already deposit from 348 K in r²SCAN+rVV10 (solid C), and only the favouring of that solid keeps this from counting. How much of it would form wasn't calculated. At 75 °C rev-vdW-DF2 favours solid NiI2 after HI, by 0.05 eV an atom. The model keeps such atoms on top, for another dose to remove, so a real film may be less pure, or that solid. With no Hubbard U, rev-vdW-DF2 forms NiO from its elements with a static energy of -1.50 eV, 40% less in size than r²SCAN+rVV10's -2.51, so it may miss an oxide. The precursor's carbon has no sink in the model's main runs, so any that stays shuts the face, and limits the growth by assumption. A lack of deposition by the precursor alone, or a window's upper end, is therefore no sign that it's stable. In the other limit, if its carbon can also become graphite with no barrier, which may be too easy, the precursor alone first goes on depositing at 75 °C in rev-vdW-DF2. Only bare C atoms and chains become graphite, so any other fragments can jam the face, and delay that by over 100 K.", "rev-vdW-DF2": 348.0, "r²SCAN+rVV10": 448.0, "optB88-vdW": 348.0, "RPBE": 323.0}, {"member": "Ni(EtCp)2", "note": "None up to 923 K in rev-vdW-DF2, r²SCAN+rVV10, optB88-vdW and RPBE. With shared crowding, 698 K. The precursor's carbon has no sink in the model's main runs, so any that stays shuts the face, and limits the growth by assumption. A lack of deposition by the precursor alone, or a window's upper end, is therefore no sign that it's stable. In the other limit, if its carbon can also become graphite with no barrier, which may be too easy, the precursor alone first goes on depositing at 350 °C in rev-vdW-DF2. Only bare C atoms and chains become graphite, so any other fragments can jam the face, and delay that by over 100 K. At 350 °C in r²SCAN+rVV10 the cycles don't settle, but swing, and their mean is given. Such swings need the model's uniform layer, and may not be real."}, {"member": "Ni(Me-amd)2", "note": "None up to 923 K in optB88-vdW and RPBE. With shared crowding, none. At 325 °C rev-vdW-DF2 favours solid C after Ni(Me-amd)2, by 0.98 eV an atom; and C after HI, by 0.64 eV an atom. The model keeps such atoms on top, for another dose to remove, so a real film may be less pure, or that solid. The precursor's carbon has no sink in the model's main runs, so any that stays shuts the face, and limits the growth by assumption. A lack of deposition by the precursor alone, or a window's upper end, is therefore no sign that it's stable. In the other limit, if its carbon can also become graphite with no barrier, which may be too easy, the precursor alone first goes on depositing at 300 °C in rev-vdW-DF2. Only bare C atoms and chains become graphite, so any other fragments can jam the face, and delay that by over 100 K.", "rev-vdW-DF2": 548.0, "r²SCAN+rVV10": 573.0}, {"member": "Ni(acac)2", "note": "None up to 923 K in RPBE. With shared crowding, none. At 300 °C rev-vdW-DF2 favours solid C after Ni(acac)2, by 1.00 eV an atom; and C after HI, by 0.70 eV an atom. The model keeps such atoms on top, for another dose to remove, so a real film may be less pure, or that solid. With no Hubbard U, rev-vdW-DF2 forms NiO from its elements with a static energy of -1.50 eV, 40% less in size than r²SCAN+rVV10's -2.51, so it may miss an oxide. The precursor's carbon has no sink in the model's main runs, so any that stays shuts the face, and limits the growth by assumption. A lack of deposition by the precursor alone, or a window's upper end, is therefore no sign that it's stable. Only bare C atoms and chains become graphite, so any other fragments can jam the face, and delay that by over 100 K.", "rev-vdW-DF2": 498.0, "r²SCAN+rVV10": 473.0, "optB88-vdW": 473.0}, {"member": "Ni(dmap)2", "note": "None up to 923 K in RPBE. With shared crowding, 448 K. The cycles already deposit from 348 K in rev-vdW-DF2 (solid C), 423 K in r²SCAN+rVV10 (solid C) and 373 K in optB88-vdW (solid C), and only the favouring of that solid keeps this from counting. How much of it would form wasn't calculated. At 275 °C rev-vdW-DF2 favours solid C after Ni(dmap)2, by 1.07 eV an atom; and C after HI, by 0.67 eV an atom. The model keeps such atoms on top, for another dose to remove, so a real film may be less pure, or that solid. With no Hubbard U, rev-vdW-DF2 forms NiO from its elements with a static energy of -1.50 eV, 40% less in size than r²SCAN+rVV10's -2.51, so it may miss an oxide. The precursor's carbon has no sink in the model's main runs, so any that stays shuts the face, and limits the growth by assumption. A lack of deposition by the precursor alone, or a window's upper end, is therefore no sign that it's stable. Only bare C atoms and chains become graphite, so any other fragments can jam the face, and delay that by over 100 K. Growth counts as self-limited at 525 °C in rev-vdW-DF2, though it's unlimited at a lower temperature. Only thresholds tell the two apart, so it may still rise in step with the dose. Up to 400 °C the film is etched as NiI2 in only some functionals (400 °C in r²SCAN+rVV10; 175 to 400 °C in RPBE), so that may be their error. At 175 °C that gas's vapour pressure is about 1e-7 Pa in rev-vdW-DF2, 1e-11 Pa in r²SCAN+rVV10, 1e-8 Pa in optB88-vdW and 1e8 Pa in RPBE.", "rev-vdW-DF2": 473.0, "r²SCAN+rVV10": 473.0, "optB88-vdW": 473.0}, {"member": "Ni(iPr-dad)2", "note": "None up to 923 K in RPBE. With shared crowding, none. The cycles already deposit from 473 K in rev-vdW-DF2 (solid C), 498 K in r²SCAN+rVV10 (solid C) and 473 K in optB88-vdW (solid C), and only the favouring of that solid keeps this from counting. How much of it would form wasn't calculated. At 300 °C rev-vdW-DF2 favours solid C after Ni(iPr-dad)2, by 1.03 eV an atom; and C after HI, by 0.75 eV an atom. The model keeps such atoms on top, for another dose to remove, so a real film may be less pure, or that solid. The precursor's carbon has no sink in the model's main runs, so any that stays shuts the face, and limits the growth by assumption. A lack of deposition by the precursor alone, or a window's upper end, is therefore no sign that it's stable. In the other limit, if its carbon can also become graphite with no barrier, which may be too easy, the precursor alone first goes on depositing at 200 °C in rev-vdW-DF2. Only bare C atoms and chains become graphite, so any other fragments can jam the face, and delay that by over 100 K.", "rev-vdW-DF2": 523.0, "r²SCAN+rVV10": 548.0, "optB88-vdW": 548.0}, {"member": "Ni(tmeda)Cl2", "note": "None up to 923 K in RPBE. With shared crowding, none. The precursor's carbon has no sink in the model's main runs, so any that stays shuts the face, and limits the growth by assumption. A lack of deposition by the precursor alone, or a window's upper end, is therefore no sign that it's stable. In the other limit, if its carbon can also become graphite with no barrier, which may be too easy, the precursor alone first goes on depositing at 500 °C in rev-vdW-DF2. Only bare C atoms and chains become graphite, so any other fragments can jam the face, and delay that by over 100 K. Each functional takes free Ni(tmeda)Cl2 at its own lowest spin, with 0 unpaired electrons in rev-vdW-DF2, but 2 in r²SCAN+rVV10 and 2 in RPBE. On the face they all began from rev-vdW-DF2's spin, so one that favours another may bind it too weakly, by up to several tenths of an eV.", "rev-vdW-DF2": 448.0, "r²SCAN+rVV10": 548.0, "optB88-vdW": 423.0}, {"member": "NiCl2", "note": "Perhaps lower in RPBE. With shared crowding, 398 K. At 250 °C rev-vdW-DF2 favours solid NiCl2 after NiCl2, by 0.07 eV an atom. The model keeps such atoms on top, for another dose to remove, so a real film may be less pure, or that solid. For this halide the functionals may err downhill. rev-vdW-DF2's enthalpy of NiCl2(g) → Ni(s) + Cl2(g) at 25 °C is 0.29 eV, 63% under CCSD(T)'s 0.78 (which uses the metal's measured sublimation), and optB88-vdW's is near it. So their growth, above all by the precursor alone, may be false or begin too cold. In rev-vdW-DF2 NiCl2's dose is over 10,000 times its vapour pressure at 50 to 275 °C, so it would probably just condense there. The model doesn't let it, so any growth there may be false.", "rev-vdW-DF2": 423.0, "r²SCAN+rVV10": 473.0, "optB88-vdW": 398.0, "RPBE": 323.0}, {"member": "NiCp(NO)", "note": "None up to 923 K in RPBE. With shared crowding, 498 K. The cycles already deposit from 498 K in rev-vdW-DF2 (solid C) and 473 K in optB88-vdW (solid C), and only the favouring of that solid keeps this from counting. How much of it would form wasn't calculated. At 350 °C rev-vdW-DF2 favours solid C after NiCp(NO), by 1.21 eV an atom; and C after HI, by 0.70 eV an atom. The model keeps such atoms on top, for another dose to remove, so a real film may be less pure, or that solid. With no Hubbard U, rev-vdW-DF2 forms NiO from its elements with a static energy of -1.50 eV, 40% less in size than r²SCAN+rVV10's -2.51, so it may miss an oxide. The precursor's carbon has no sink in the model's main runs, so any that stays shuts the face, and limits the growth by assumption. A lack of deposition by the precursor alone, or a window's upper end, is therefore no sign that it's stable. In the other limit, if its carbon can also become graphite with no barrier, which may be too easy, the precursor alone first goes on depositing at 300 °C in rev-vdW-DF2. Only bare C atoms and chains become graphite, so any other fragments can jam the face, and delay that by over 100 K.", "rev-vdW-DF2": 548.0, "r²SCAN+rVV10": 423.0, "optB88-vdW": 548.0}, {"member": "NiCp2", "note": "None up to 923 K in RPBE. With shared crowding, none. The cycles already deposit from 323 K in rev-vdW-DF2 (solid C), 323 K in r²SCAN+rVV10 (solid NiI2) and 448 K in optB88-vdW (solid C), and only the favouring of that solid keeps this from counting. How much of it would form wasn't calculated. At 325 °C rev-vdW-DF2 favours solid C after NiCp2, by 1.04 eV an atom; and C after HI, by 0.68 eV an atom. The model keeps such atoms on top, for another dose to remove, so a real film may be less pure, or that solid. The precursor's carbon has no sink in the model's main runs, so any that stays shuts the face, and limits the growth by assumption. A lack of deposition by the precursor alone, or a window's upper end, is therefore no sign that it's stable. In the other limit, if its carbon can also become graphite with no barrier, which may be too easy, the precursor alone first goes on depositing at 275 °C in rev-vdW-DF2. Only bare C atoms and chains become graphite, so any other fragments can jam the face, and delay that by over 100 K. ", "rev-vdW-DF2": 548.0, "r²SCAN+rVV10": 348.0, "optB88-vdW": 548.0}], "agreement": {"margin": 25.0, "all methods but RPBE": {"on_each_member's_sign": {"agree": 11, "disagree": 0}, "on_each_pair's_order": {"agree": 15, "disagree": 12, "too_close_to_tell": 28}}, "all methods": {"on_each_member's_sign": {"agree": 11, "disagree": 0}, "on_each_pair's_order": {"agree": 15, "disagree": 12, "too_close_to_tell": 28}}, "r²SCAN+rVV10 against rev-vdW-DF2": {"on_each_member's_sign": {"agree": 11, "disagree": 0}, "on_each_pair's_order": {"agree": 15, "disagree": 11, "too_close_to_tell": 29}, "mean_difference": -4.55, "mean_absolute_difference_as_percent_of_the_mean_size": 13.1, "mean_absolute_difference_in_changes_between_members_as_percent_of_their_mean_size": 129.4}, "optB88-vdW against rev-vdW-DF2": {"on_each_member's_sign": {"agree": 10, "disagree": 0}, "on_each_pair's_order": {"agree": 33, "disagree": 0, "too_close_to_tell": 12}, "mean_difference": -5.0, "mean_absolute_difference_as_percent_of_the_mean_size": 2.1, "mean_absolute_difference_in_changes_between_members_as_percent_of_their_mean_size": 21.1}, "RPBE against rev-vdW-DF2": {"on_each_member's_sign": {"agree": 2, "disagree": 0}, "on_each_pair's_order": {"agree": 0, "disagree": 0, "too_close_to_tell": 1}, "mean_difference": -62.5, "mean_absolute_difference_as_percent_of_the_mean_size": 16.2, "mean_absolute_difference_in_changes_between_members_as_percent_of_their_mean_size": 100.0}}}, {"quantity": "the lowest temperature at which the precursor by itself goes on depositing its metal, or a carbide, nitride, oxide or phosphide of it, in K", "methods_and_checks": ["Our own mean-field simulations of thermal ALD on one face of the film, every 25 °C from 50 to 650 °C, with rate constants from plane-wave DFT: rev-vdW-DF2's structures and vibrations, and each functional's single points. Doses are 10 Pa of the precursor for 2 s and 100 Pa of each co-reactant for 10 s. optB88-vdW is close kin to rev-vdW-DF2, and RPBE has no dispersion, which can give a molecule a false barrier to landing. The model has only the film's own surface and buries free carbon only where a quantity says so, so it can miss the decomposition that ends a real window. It assumes that by-products never return, so that an uphill cycle can run, that a dose of Si or B limits itself, and that just one layer of a compound film can react in a cycle, and mixes freely. It also assumes that H and a co-reactant's own species don't crowd the precursor's, though in DFT's layers they do. Many windows rest on that, so a note gives rev-vdW-DF2's value with shared crowding where it differs. Each cycle has its own list of steps, whose choice can change a carbon-bearing precursor's growth hundreds of times, and decide whether there is any. A full layer can jam, since a step's products need their whole size in it, which can give a false lack of growth. Growth can be very sensitive to those sizes: making one residue 7% smaller cut one cycle's a hundredfold, and giving fragments that differ only in H their own sizes, in place of one, moved some onsets by over 200 K, in several functionals alike. Growth counts as the film's where it's near its composition, the precursor doesn't go on depositing with its residues, and no one foreign solid stays favoured, with over one atom a nm² of its foreign elements on the face, through all the doses (in unlimited growth, the precursor's) of the last cycle, or of most of the last ones where they swing. One usually is after some dose, so a real film may be impure. Growth doesn't count as self-limited where a longer dose of the precursor, or of a co-reactant with Al or Zn, was found to raise the deposit steeply, to several layers. All four functionals put every checked deposition from a halide, a carbonyl or RuO4 too far uphill, by about half of its enthalpy's mean size, so a lack of growth, or etching, may be false even where they agree. This model missed our pass mark against published processes (70% of each outcome right, and temperatures within 50 K, better than guessing their median and 75% in order). So did an earlier version, whose cases guided its changes. It ran at its own doses, on flat faces, and is fitted to no case, but wasn't built blind to any. Growth counted, self-limited or not, at any temperature that the paper tried, unless one foreign solid stayed favoured. The figures are rev-vdW-DF2's. Its new cases are too few for a pass. Of 6 processes that grew the metal, it grew it in 3, but all of those are just old cases with one more dose. In 6 that grew an oxide or a nitride, it grew no metal, but nothing else either. For 7 precursors, its temperatures of decomposition were a mean 219 K from the published ones (42% of the absolute temperature; +162 K with its sign), or 120 K (23%; +40 K) if their carbon can become graphite, against 85 K for guessing their median. Many of the published ones are only upper bounds, and one is disputed. On the old cases, which are no test of the changes, it grew the metal in 19 of the 24 that did (RPBE in 4, and rev-vdW-DF2 in 2 if every adsorbate crowds every other), and wrongly in 3 of the 11 that didn't. It was off by 78 K (16%; +58 K) in 18 lowest reported temperatures of growth, against 47 K for guessing, and by 267 K (50%; +255 K) in 8 of decomposition, or 126 K (24%; +37 K) with graphite, against 86 K. Temperatures outside 50 to 650 °C count as those ends, and without graphite 9 of the 15 precursors didn't decompose below 650 °C. Most of the processes that grew the metal burn the ligands of Ru, Rh or Ir, and none confirms the model's growth from a chloride, or of a silicide or an aluminide. The model also missed our pass mark on published processes for Co, Cu, Ni, Pt, W and four nitrides, with no silicide or aluminide among them. They were listed beforehand, but the model was then changed after runs on closely related cycles, and a few weren't calculated. In rev-vdW-DF2 it grew the metal in 13 of 15 that did (7 if every adsorbate crowds every other, and 4 in RPBE), though two of those were only a Cu precursor's own decomposition. The count stayed at 13 until more of nitrogen's steps were added, which made it 14, but that came after these results had been seen, so the gain is no test. It grew the metal in just 2 of 12 more that had been set aside as poorer tests. It grew a conducting nitride in 2 of 10 that did, and only from 450 °C. Of 28 that gave an oxide, another nitride or nothing, it wrongly grew the conductor in 11 (4 with that crowding), and nothing in 14. With O₂ or O₃ as the only co-reactant, all 12 processes of Co, Cu, Ni and W really gave oxides, but it gave the metal in 7. It was off by a mean 122 K (23% of the absolute temperature; +89 K with its sign) in 11 lowest reported temperatures of growth, most of all on the nitrides, against 79 K for guessing their median. In 11 temperatures of decomposition, many only bounds and none on Cu or Ni, it was off by 264 K (51%; +264 K), or 135 K (26%; +84 K) with graphite, against 66 K. Those figures count as 650 °C the 2 that didn't grow below that, and the 7 that didn't decompose (1 with graphite)."], "members": [{"member": "Ni(CH2CHCH2)2", "note": "No temperature can be given in RPBE. With shared crowding, 473 K. The precursor's carbon has no sink in the model's main runs, so any that stays shuts the face, and limits the growth by assumption. A lack of deposition by the precursor alone, or a window's upper end, is therefore no sign that it's stable. Only bare C atoms and chains become graphite, so any other fragments can jam the face, and delay that by over 100 K.", "rev-vdW-DF2": 498.0, "r²SCAN+rVV10": 573.0, "optB88-vdW": 473.0}, {"member": "Ni(CH2CHCH2)Cp", "note": "No temperature can be given in RPBE. With shared crowding, 798 K. The precursor's carbon has no sink in the model's main runs, so any that stays shuts the face, and limits the growth by assumption. A lack of deposition by the precursor alone, or a window's upper end, is therefore no sign that it's stable. In the other limit, if its carbon can also become graphite with no barrier, which may be too easy, the precursor alone first goes on depositing at 300 °C in rev-vdW-DF2. Only bare C atoms and chains become graphite, so any other fragments can jam the face, and delay that by over 100 K.", "rev-vdW-DF2": 823.0, "r²SCAN+rVV10": 873.0, "optB88-vdW": 798.0}, {"member": "Ni(CO)4", "note": "Perhaps lower in RPBE. With no Hubbard U, rev-vdW-DF2 forms NiO from its elements with a static energy of -1.50 eV, 40% less in size than r²SCAN+rVV10's -2.51, so it may miss an oxide. The precursor's carbon has no sink in the model's main runs, so any that stays shuts the face, and limits the growth by assumption. A lack of deposition by the precursor alone, or a window's upper end, is therefore no sign that it's stable. In the other limit, if its carbon can also become graphite with no barrier, which may be too easy, the precursor alone first goes on depositing at 75 °C in rev-vdW-DF2. Only bare C atoms and chains become graphite, so any other fragments can jam the face, and delay that by over 100 K.", "rev-vdW-DF2": 348.0, "r²SCAN+rVV10": 348.0, "optB88-vdW": 348.0, "RPBE": 323.0}, {"member": "Ni(EtCp)2", "note": "No temperature can be given in rev-vdW-DF2, r²SCAN+rVV10, optB88-vdW and RPBE. The precursor's carbon has no sink in the model's main runs, so any that stays shuts the face, and limits the growth by assumption. A lack of deposition by the precursor alone, or a window's upper end, is therefore no sign that it's stable. In the other limit, if its carbon can also become graphite with no barrier, which may be too easy, the precursor alone first goes on depositing at 350 °C in rev-vdW-DF2. Only bare C atoms and chains become graphite, so any other fragments can jam the face, and delay that by over 100 K."}, {"member": "Ni(Me-amd)2", "note": "No temperature can be given in rev-vdW-DF2, r²SCAN+rVV10, optB88-vdW and RPBE. The precursor's carbon has no sink in the model's main runs, so any that stays shuts the face, and limits the growth by assumption. A lack of deposition by the precursor alone, or a window's upper end, is therefore no sign that it's stable. In the other limit, if its carbon can also become graphite with no barrier, which may be too easy, the precursor alone first goes on depositing at 300 °C in rev-vdW-DF2. Only bare C atoms and chains become graphite, so any other fragments can jam the face, and delay that by over 100 K."}, {"member": "Ni(acac)2", "note": "No temperature can be given in rev-vdW-DF2, r²SCAN+rVV10, optB88-vdW and RPBE. With no Hubbard U, rev-vdW-DF2 forms NiO from its elements with a static energy of -1.50 eV, 40% less in size than r²SCAN+rVV10's -2.51, so it may miss an oxide. The precursor's carbon has no sink in the model's main runs, so any that stays shuts the face, and limits the growth by assumption. A lack of deposition by the precursor alone, or a window's upper end, is therefore no sign that it's stable. Only bare C atoms and chains become graphite, so any other fragments can jam the face, and delay that by over 100 K."}, {"member": "Ni(dmap)2", "note": "No temperature can be given in r²SCAN+rVV10 and RPBE. With shared crowding, 473 K. With no Hubbard U, rev-vdW-DF2 forms NiO from its elements with a static energy of -1.50 eV, 40% less in size than r²SCAN+rVV10's -2.51, so it may miss an oxide. The precursor's carbon has no sink in the model's main runs, so any that stays shuts the face, and limits the growth by assumption. A lack of deposition by the precursor alone, or a window's upper end, is therefore no sign that it's stable. Only bare C atoms and chains become graphite, so any other fragments can jam the face, and delay that by over 100 K.", "rev-vdW-DF2": 448.0, "optB88-vdW": 448.0}, {"member": "Ni(iPr-dad)2", "note": "No temperature can be given in rev-vdW-DF2, r²SCAN+rVV10, optB88-vdW and RPBE. The precursor's carbon has no sink in the model's main runs, so any that stays shuts the face, and limits the growth by assumption. A lack of deposition by the precursor alone, or a window's upper end, is therefore no sign that it's stable. In the other limit, if its carbon can also become graphite with no barrier, which may be too easy, the precursor alone first goes on depositing at 200 °C in rev-vdW-DF2. Only bare C atoms and chains become graphite, so any other fragments can jam the face, and delay that by over 100 K."}, {"member": "Ni(tmeda)Cl2", "note": "No temperature can be given in r²SCAN+rVV10. With shared crowding, 798 K. The precursor's carbon has no sink in the model's main runs, so any that stays shuts the face, and limits the growth by assumption. A lack of deposition by the precursor alone, or a window's upper end, is therefore no sign that it's stable. In the other limit, if its carbon can also become graphite with no barrier, which may be too easy, the precursor alone first goes on depositing at 500 °C in rev-vdW-DF2. Only bare C atoms and chains become graphite, so any other fragments can jam the face, and delay that by over 100 K. Each functional takes free Ni(tmeda)Cl2 at its own lowest spin, with 0 unpaired electrons in rev-vdW-DF2, but 2 in r²SCAN+rVV10 and 2 in RPBE. On the face they all began from rev-vdW-DF2's spin, so one that favours another may bind it too weakly, by up to several tenths of an eV.", "rev-vdW-DF2": 773.0, "optB88-vdW": 823.0, "RPBE": 623.0}, {"member": "NiCl2", "note": "For this halide the functionals may err downhill. rev-vdW-DF2's enthalpy of NiCl2(g) → Ni(s) + Cl2(g) at 25 °C is 0.29 eV, 63% under CCSD(T)'s 0.78 (which uses the metal's measured sublimation), and optB88-vdW's is near it. So their growth, above all by the precursor alone, may be false or begin too cold. In rev-vdW-DF2 NiCl2's dose is over 10,000 times its vapour pressure at 50 to 275 °C, so it would probably just condense there. The model doesn't let it, so any growth there may be false.", "rev-vdW-DF2": 598.0, "r²SCAN+rVV10": 923.0, "optB88-vdW": 623.0, "RPBE": 923.0}, {"member": "NiCp(NO)", "note": "With shared crowding, 823 K. With no Hubbard U, rev-vdW-DF2 forms NiO from its elements with a static energy of -1.50 eV, 40% less in size than r²SCAN+rVV10's -2.51, so it may miss an oxide. The precursor's carbon has no sink in the model's main runs, so any that stays shuts the face, and limits the growth by assumption. A lack of deposition by the precursor alone, or a window's upper end, is therefore no sign that it's stable. In the other limit, if its carbon can also become graphite with no barrier, which may be too easy, the precursor alone first goes on depositing at 300 °C in rev-vdW-DF2. Only bare C atoms and chains become graphite, so any other fragments can jam the face, and delay that by over 100 K.", "rev-vdW-DF2": 798.0, "r²SCAN+rVV10": 773.0, "optB88-vdW": 798.0, "RPBE": 673.0}, {"member": "NiCp2", "note": "No temperature can be given in rev-vdW-DF2, r²SCAN+rVV10, optB88-vdW and RPBE. The precursor's carbon has no sink in the model's main runs, so any that stays shuts the face, and limits the growth by assumption. A lack of deposition by the precursor alone, or a window's upper end, is therefore no sign that it's stable. In the other limit, if its carbon can also become graphite with no barrier, which may be too easy, the precursor alone first goes on depositing at 275 °C in rev-vdW-DF2. Only bare C atoms and chains become graphite, so any other fragments can jam the face, and delay that by over 100 K."}], "agreement": {"margin": 25.0, "all methods but RPBE": {"on_each_member's_sign": {"agree": 7, "disagree": 0}, "on_each_pair's_order": {"agree": 15, "disagree": 2, "too_close_to_tell": 4}}, "all methods": {"on_each_member's_sign": {"agree": 7, "disagree": 0}, "on_each_pair's_order": {"agree": 14, "disagree": 3, "too_close_to_tell": 4}}, "optB88-vdW against rev-vdW-DF2": {"on_each_member's_sign": {"agree": 7, "disagree": 0}, "on_each_pair's_order": {"agree": 17, "disagree": 0, "too_close_to_tell": 4}, "mean_difference": 3.57, "mean_absolute_difference_as_percent_of_the_mean_size": 2.9, "mean_absolute_difference_in_changes_between_members_as_percent_of_their_mean_size": 13.5}, "r²SCAN+rVV10 against rev-vdW-DF2": {"on_each_member's_sign": {"agree": 5, "disagree": 0}, "on_each_pair's_order": {"agree": 7, "disagree": 2, "too_close_to_tell": 1}, "mean_difference": 85.0, "mean_absolute_difference_as_percent_of_the_mean_size": 15.5, "mean_absolute_difference_in_changes_between_members_as_percent_of_their_mean_size": 62.0}, "RPBE against rev-vdW-DF2": {"on_each_member's_sign": {"agree": 4, "disagree": 0}, "on_each_pair's_order": {"agree": 3, "disagree": 2, "too_close_to_tell": 1}, "mean_difference": 6.25, "mean_absolute_difference_as_percent_of_the_mean_size": 24.8, "mean_absolute_difference_in_changes_between_members_as_percent_of_their_mean_size": 100.0}}}, {"quantity": "the lowest temperature at which one dose of the precursor by itself leaves a C atom a nm² in broken ligands, in K", "methods_and_checks": ["Our own mean-field simulations of thermal ALD on one face of the film, every 25 °C from 50 to 650 °C, with rate constants from plane-wave DFT: rev-vdW-DF2's structures and vibrations, and each functional's single points. Doses are 10 Pa of the precursor for 2 s and 100 Pa of each co-reactant for 10 s. optB88-vdW is close kin to rev-vdW-DF2, and RPBE has no dispersion, which can give a molecule a false barrier to landing. The model has only the film's own surface and buries free carbon only where a quantity says so, so it can miss the decomposition that ends a real window. It assumes that by-products never return, so that an uphill cycle can run, that a dose of Si or B limits itself, and that just one layer of a compound film can react in a cycle, and mixes freely. It also assumes that H and a co-reactant's own species don't crowd the precursor's, though in DFT's layers they do. Many windows rest on that, so a note gives rev-vdW-DF2's value with shared crowding where it differs. Each cycle has its own list of steps, whose choice can change a carbon-bearing precursor's growth hundreds of times, and decide whether there is any. A full layer can jam, since a step's products need their whole size in it, which can give a false lack of growth. Growth can be very sensitive to those sizes: making one residue 7% smaller cut one cycle's a hundredfold, and giving fragments that differ only in H their own sizes, in place of one, moved some onsets by over 200 K, in several functionals alike. Growth counts as the film's where it's near its composition, the precursor doesn't go on depositing with its residues, and no one foreign solid stays favoured, with over one atom a nm² of its foreign elements on the face, through all the doses (in unlimited growth, the precursor's) of the last cycle, or of most of the last ones where they swing. One usually is after some dose, so a real film may be impure. Growth doesn't count as self-limited where a longer dose of the precursor, or of a co-reactant with Al or Zn, was found to raise the deposit steeply, to several layers. All four functionals put every checked deposition from a halide, a carbonyl or RuO4 too far uphill, by about half of its enthalpy's mean size, so a lack of growth, or etching, may be false even where they agree. This model missed our pass mark against published processes (70% of each outcome right, and temperatures within 50 K, better than guessing their median and 75% in order). So did an earlier version, whose cases guided its changes. It ran at its own doses, on flat faces, and is fitted to no case, but wasn't built blind to any. Growth counted, self-limited or not, at any temperature that the paper tried, unless one foreign solid stayed favoured. The figures are rev-vdW-DF2's. Its new cases are too few for a pass. Of 6 processes that grew the metal, it grew it in 3, but all of those are just old cases with one more dose. In 6 that grew an oxide or a nitride, it grew no metal, but nothing else either. For 7 precursors, its temperatures of decomposition were a mean 219 K from the published ones (42% of the absolute temperature; +162 K with its sign), or 120 K (23%; +40 K) if their carbon can become graphite, against 85 K for guessing their median. Many of the published ones are only upper bounds, and one is disputed. On the old cases, which are no test of the changes, it grew the metal in 19 of the 24 that did (RPBE in 4, and rev-vdW-DF2 in 2 if every adsorbate crowds every other), and wrongly in 3 of the 11 that didn't. It was off by 78 K (16%; +58 K) in 18 lowest reported temperatures of growth, against 47 K for guessing, and by 267 K (50%; +255 K) in 8 of decomposition, or 126 K (24%; +37 K) with graphite, against 86 K. Temperatures outside 50 to 650 °C count as those ends, and without graphite 9 of the 15 precursors didn't decompose below 650 °C. Most of the processes that grew the metal burn the ligands of Ru, Rh or Ir, and none confirms the model's growth from a chloride, or of a silicide or an aluminide. The model also missed our pass mark on published processes for Co, Cu, Ni, Pt, W and four nitrides, with no silicide or aluminide among them. They were listed beforehand, but the model was then changed after runs on closely related cycles, and a few weren't calculated. In rev-vdW-DF2 it grew the metal in 13 of 15 that did (7 if every adsorbate crowds every other, and 4 in RPBE), though two of those were only a Cu precursor's own decomposition. The count stayed at 13 until more of nitrogen's steps were added, which made it 14, but that came after these results had been seen, so the gain is no test. It grew the metal in just 2 of 12 more that had been set aside as poorer tests. It grew a conducting nitride in 2 of 10 that did, and only from 450 °C. Of 28 that gave an oxide, another nitride or nothing, it wrongly grew the conductor in 11 (4 with that crowding), and nothing in 14. With O₂ or O₃ as the only co-reactant, all 12 processes of Co, Cu, Ni and W really gave oxides, but it gave the metal in 7. It was off by a mean 122 K (23% of the absolute temperature; +89 K with its sign) in 11 lowest reported temperatures of growth, most of all on the nitrides, against 79 K for guessing their median. In 11 temperatures of decomposition, many only bounds and none on Cu or Ni, it was off by 264 K (51%; +264 K), or 135 K (26%; +84 K) with graphite, against 66 K. Those figures count as 650 °C the 2 that didn't grow below that, and the 7 that didn't decompose (1 with graphite)."], "members": [{"member": "Ni(CH2CHCH2)2", "note": "Perhaps lower in rev-vdW-DF2, r²SCAN+rVV10 and optB88-vdW. The precursor's carbon has no sink in the model's main runs, so any that stays shuts the face, and limits the growth by assumption. A lack of deposition by the precursor alone, or a window's upper end, is therefore no sign that it's stable. Only bare C atoms and chains become graphite, so any other fragments can jam the face, and delay that by over 100 K.", "rev-vdW-DF2": 323.0, "r²SCAN+rVV10": 323.0, "optB88-vdW": 323.0, "RPBE": 923.0}, {"member": "Ni(CH2CHCH2)Cp", "note": "None up to 923 K in RPBE. Perhaps lower in rev-vdW-DF2, r²SCAN+rVV10 and optB88-vdW. The precursor's carbon has no sink in the model's main runs, so any that stays shuts the face, and limits the growth by assumption. A lack of deposition by the precursor alone, or a window's upper end, is therefore no sign that it's stable. In the other limit, if its carbon can also become graphite with no barrier, which may be too easy, the precursor alone first goes on depositing at 300 °C in rev-vdW-DF2. Only bare C atoms and chains become graphite, so any other fragments can jam the face, and delay that by over 100 K.", "rev-vdW-DF2": 323.0, "r²SCAN+rVV10": 323.0, "optB88-vdW": 323.0}, {"member": "Ni(CO)4", "note": "None up to 923 K in rev-vdW-DF2, r²SCAN+rVV10, optB88-vdW and RPBE. With no Hubbard U, rev-vdW-DF2 forms NiO from its elements with a static energy of -1.50 eV, 40% less in size than r²SCAN+rVV10's -2.51, so it may miss an oxide. The precursor's carbon has no sink in the model's main runs, so any that stays shuts the face, and limits the growth by assumption. A lack of deposition by the precursor alone, or a window's upper end, is therefore no sign that it's stable. In the other limit, if its carbon can also become graphite with no barrier, which may be too easy, the precursor alone first goes on depositing at 75 °C in rev-vdW-DF2. Only bare C atoms and chains become graphite, so any other fragments can jam the face, and delay that by over 100 K."}, {"member": "Ni(EtCp)2", "note": "None up to 923 K in RPBE. Perhaps lower in rev-vdW-DF2, r²SCAN+rVV10 and optB88-vdW. The precursor's carbon has no sink in the model's main runs, so any that stays shuts the face, and limits the growth by assumption. A lack of deposition by the precursor alone, or a window's upper end, is therefore no sign that it's stable. In the other limit, if its carbon can also become graphite with no barrier, which may be too easy, the precursor alone first goes on depositing at 350 °C in rev-vdW-DF2. Only bare C atoms and chains become graphite, so any other fragments can jam the face, and delay that by over 100 K.", "rev-vdW-DF2": 323.0, "r²SCAN+rVV10": 323.0, "optB88-vdW": 323.0}, {"member": "Ni(Me-amd)2", "note": "None up to 923 K in RPBE. Perhaps lower in rev-vdW-DF2, r²SCAN+rVV10 and optB88-vdW. The precursor's carbon has no sink in the model's main runs, so any that stays shuts the face, and limits the growth by assumption. A lack of deposition by the precursor alone, or a window's upper end, is therefore no sign that it's stable. In the other limit, if its carbon can also become graphite with no barrier, which may be too easy, the precursor alone first goes on depositing at 300 °C in rev-vdW-DF2. Only bare C atoms and chains become graphite, so any other fragments can jam the face, and delay that by over 100 K.", "rev-vdW-DF2": 323.0, "r²SCAN+rVV10": 323.0, "optB88-vdW": 323.0}, {"member": "Ni(acac)2", "note": "None up to 923 K in RPBE. Perhaps lower in rev-vdW-DF2, r²SCAN+rVV10 and optB88-vdW. With no Hubbard U, rev-vdW-DF2 forms NiO from its elements with a static energy of -1.50 eV, 40% less in size than r²SCAN+rVV10's -2.51, so it may miss an oxide. The precursor's carbon has no sink in the model's main runs, so any that stays shuts the face, and limits the growth by assumption. A lack of deposition by the precursor alone, or a window's upper end, is therefore no sign that it's stable. Only bare C atoms and chains become graphite, so any other fragments can jam the face, and delay that by over 100 K.", "rev-vdW-DF2": 323.0, "r²SCAN+rVV10": 323.0, "optB88-vdW": 323.0}, {"member": "Ni(dmap)2", "note": "None up to 923 K in RPBE. Perhaps lower in rev-vdW-DF2, r²SCAN+rVV10 and optB88-vdW. With no Hubbard U, rev-vdW-DF2 forms NiO from its elements with a static energy of -1.50 eV, 40% less in size than r²SCAN+rVV10's -2.51, so it may miss an oxide. The precursor's carbon has no sink in the model's main runs, so any that stays shuts the face, and limits the growth by assumption. A lack of deposition by the precursor alone, or a window's upper end, is therefore no sign that it's stable. Only bare C atoms and chains become graphite, so any other fragments can jam the face, and delay that by over 100 K.", "rev-vdW-DF2": 323.0, "r²SCAN+rVV10": 323.0, "optB88-vdW": 323.0}, {"member": "Ni(iPr-dad)2", "note": "None up to 923 K in RPBE. Perhaps lower in rev-vdW-DF2, r²SCAN+rVV10 and optB88-vdW. The precursor's carbon has no sink in the model's main runs, so any that stays shuts the face, and limits the growth by assumption. A lack of deposition by the precursor alone, or a window's upper end, is therefore no sign that it's stable. In the other limit, if its carbon can also become graphite with no barrier, which may be too easy, the precursor alone first goes on depositing at 200 °C in rev-vdW-DF2. Only bare C atoms and chains become graphite, so any other fragments can jam the face, and delay that by over 100 K.", "rev-vdW-DF2": 323.0, "r²SCAN+rVV10": 323.0, "optB88-vdW": 323.0}, {"member": "Ni(tmeda)Cl2", "note": "With shared crowding, 723 K. The precursor's carbon has no sink in the model's main runs, so any that stays shuts the face, and limits the growth by assumption. A lack of deposition by the precursor alone, or a window's upper end, is therefore no sign that it's stable. In the other limit, if its carbon can also become graphite with no barrier, which may be too easy, the precursor alone first goes on depositing at 500 °C in rev-vdW-DF2. Only bare C atoms and chains become graphite, so any other fragments can jam the face, and delay that by over 100 K. Each functional takes free Ni(tmeda)Cl2 at its own lowest spin, with 0 unpaired electrons in rev-vdW-DF2, but 2 in r²SCAN+rVV10 and 2 in RPBE. On the face they all began from rev-vdW-DF2's spin, so one that favours another may bind it too weakly, by up to several tenths of an eV.", "rev-vdW-DF2": 698.0, "r²SCAN+rVV10": 773.0, "optB88-vdW": 748.0, "RPBE": 423.0}, {"member": "NiCp(NO)", "note": "Perhaps lower in rev-vdW-DF2, r²SCAN+rVV10 and optB88-vdW. With no Hubbard U, rev-vdW-DF2 forms NiO from its elements with a static energy of -1.50 eV, 40% less in size than r²SCAN+rVV10's -2.51, so it may miss an oxide. The precursor's carbon has no sink in the model's main runs, so any that stays shuts the face, and limits the growth by assumption. A lack of deposition by the precursor alone, or a window's upper end, is therefore no sign that it's stable. In the other limit, if its carbon can also become graphite with no barrier, which may be too easy, the precursor alone first goes on depositing at 300 °C in rev-vdW-DF2. Only bare C atoms and chains become graphite, so any other fragments can jam the face, and delay that by over 100 K.", "rev-vdW-DF2": 323.0, "r²SCAN+rVV10": 323.0, "optB88-vdW": 323.0, "RPBE": 448.0}, {"member": "NiCp2", "note": "None up to 923 K in RPBE. Perhaps lower in rev-vdW-DF2, r²SCAN+rVV10 and optB88-vdW. With shared crowding, 348 K. The precursor's carbon has no sink in the model's main runs, so any that stays shuts the face, and limits the growth by assumption. A lack of deposition by the precursor alone, or a window's upper end, is therefore no sign that it's stable. In the other limit, if its carbon can also become graphite with no barrier, which may be too easy, the precursor alone first goes on depositing at 275 °C in rev-vdW-DF2. Only bare C atoms and chains become graphite, so any other fragments can jam the face, and delay that by over 100 K.", "rev-vdW-DF2": 323.0, "r²SCAN+rVV10": 323.0, "optB88-vdW": 323.0}], "agreement": {"margin": 25.0, "all methods but RPBE": {"on_each_member's_sign": {"agree": 10, "disagree": 0}, "on_each_pair's_order": {"agree": 9, "disagree": 0, "too_close_to_tell": 36}}, "all methods": {"on_each_member's_sign": {"agree": 10, "disagree": 0}, "on_each_pair's_order": {"agree": 7, "disagree": 1, "too_close_to_tell": 37}}, "r²SCAN+rVV10 against rev-vdW-DF2": {"on_each_member's_sign": {"agree": 10, "disagree": 0}, "on_each_pair's_order": {"agree": 9, "disagree": 0, "too_close_to_tell": 36}, "mean_difference": 7.5, "mean_absolute_difference_as_percent_of_the_mean_size": 2.1, "mean_absolute_difference_in_changes_between_members_as_percent_of_their_mean_size": 20.0}, "optB88-vdW against rev-vdW-DF2": {"on_each_member's_sign": {"agree": 10, "disagree": 0}, "on_each_pair's_order": {"agree": 9, "disagree": 0, "too_close_to_tell": 36}, "mean_difference": 5.0, "mean_absolute_difference_as_percent_of_the_mean_size": 1.4, "mean_absolute_difference_in_changes_between_members_as_percent_of_their_mean_size": 13.3}, "RPBE against rev-vdW-DF2": {"on_each_member's_sign": {"agree": 3, "disagree": 0}, "on_each_pair's_order": {"agree": 0, "disagree": 1, "too_close_to_tell": 2}, "mean_absolute_difference_as_percent_of_the_mean_size": 74.4, "mean_absolute_difference_in_changes_between_members_as_percent_of_their_mean_size": 233.3}}}, {"quantity": "the lowest temperature at which the precursor by itself goes on depositing if its carbon can also become graphite with no barrier, in K", "methods_and_checks": ["Our own mean-field simulations of thermal ALD on one face of the film, every 25 °C from 50 to 650 °C, with rate constants from plane-wave DFT: rev-vdW-DF2's structures and vibrations, and each functional's single points. Doses are 10 Pa of the precursor for 2 s and 100 Pa of each co-reactant for 10 s. optB88-vdW is close kin to rev-vdW-DF2, and RPBE has no dispersion, which can give a molecule a false barrier to landing. The model has only the film's own surface and buries free carbon only where a quantity says so, so it can miss the decomposition that ends a real window. It assumes that by-products never return, so that an uphill cycle can run, that a dose of Si or B limits itself, and that just one layer of a compound film can react in a cycle, and mixes freely. It also assumes that H and a co-reactant's own species don't crowd the precursor's, though in DFT's layers they do. Many windows rest on that, so a note gives rev-vdW-DF2's value with shared crowding where it differs. Each cycle has its own list of steps, whose choice can change a carbon-bearing precursor's growth hundreds of times, and decide whether there is any. A full layer can jam, since a step's products need their whole size in it, which can give a false lack of growth. Growth can be very sensitive to those sizes: making one residue 7% smaller cut one cycle's a hundredfold, and giving fragments that differ only in H their own sizes, in place of one, moved some onsets by over 200 K, in several functionals alike. Growth counts as the film's where it's near its composition, the precursor doesn't go on depositing with its residues, and no one foreign solid stays favoured, with over one atom a nm² of its foreign elements on the face, through all the doses (in unlimited growth, the precursor's) of the last cycle, or of most of the last ones where they swing. One usually is after some dose, so a real film may be impure. Growth doesn't count as self-limited where a longer dose of the precursor, or of a co-reactant with Al or Zn, was found to raise the deposit steeply, to several layers. All four functionals put every checked deposition from a halide, a carbonyl or RuO4 too far uphill, by about half of its enthalpy's mean size, so a lack of growth, or etching, may be false even where they agree. This model missed our pass mark against published processes (70% of each outcome right, and temperatures within 50 K, better than guessing their median and 75% in order). So did an earlier version, whose cases guided its changes. It ran at its own doses, on flat faces, and is fitted to no case, but wasn't built blind to any. Growth counted, self-limited or not, at any temperature that the paper tried, unless one foreign solid stayed favoured. The figures are rev-vdW-DF2's. Its new cases are too few for a pass. Of 6 processes that grew the metal, it grew it in 3, but all of those are just old cases with one more dose. In 6 that grew an oxide or a nitride, it grew no metal, but nothing else either. For 7 precursors, its temperatures of decomposition were a mean 219 K from the published ones (42% of the absolute temperature; +162 K with its sign), or 120 K (23%; +40 K) if their carbon can become graphite, against 85 K for guessing their median. Many of the published ones are only upper bounds, and one is disputed. On the old cases, which are no test of the changes, it grew the metal in 19 of the 24 that did (RPBE in 4, and rev-vdW-DF2 in 2 if every adsorbate crowds every other), and wrongly in 3 of the 11 that didn't. It was off by 78 K (16%; +58 K) in 18 lowest reported temperatures of growth, against 47 K for guessing, and by 267 K (50%; +255 K) in 8 of decomposition, or 126 K (24%; +37 K) with graphite, against 86 K. Temperatures outside 50 to 650 °C count as those ends, and without graphite 9 of the 15 precursors didn't decompose below 650 °C. Most of the processes that grew the metal burn the ligands of Ru, Rh or Ir, and none confirms the model's growth from a chloride, or of a silicide or an aluminide. The model also missed our pass mark on published processes for Co, Cu, Ni, Pt, W and four nitrides, with no silicide or aluminide among them. They were listed beforehand, but the model was then changed after runs on closely related cycles, and a few weren't calculated. In rev-vdW-DF2 it grew the metal in 13 of 15 that did (7 if every adsorbate crowds every other, and 4 in RPBE), though two of those were only a Cu precursor's own decomposition. The count stayed at 13 until more of nitrogen's steps were added, which made it 14, but that came after these results had been seen, so the gain is no test. It grew the metal in just 2 of 12 more that had been set aside as poorer tests. It grew a conducting nitride in 2 of 10 that did, and only from 450 °C. Of 28 that gave an oxide, another nitride or nothing, it wrongly grew the conductor in 11 (4 with that crowding), and nothing in 14. With O₂ or O₃ as the only co-reactant, all 12 processes of Co, Cu, Ni and W really gave oxides, but it gave the metal in 7. It was off by a mean 122 K (23% of the absolute temperature; +89 K with its sign) in 11 lowest reported temperatures of growth, most of all on the nitrides, against 79 K for guessing their median. In 11 temperatures of decomposition, many only bounds and none on Cu or Ni, it was off by 264 K (51%; +264 K), or 135 K (26%; +84 K) with graphite, against 66 K. Those figures count as 650 °C the 2 that didn't grow below that, and the 7 that didn't decompose (1 with graphite)."], "members": [{"member": "Ni(CH2CHCH2)2", "note": "With shared crowding, 448 K. The precursor's carbon has no sink in the model's main runs, so any that stays shuts the face, and limits the growth by assumption. A lack of deposition by the precursor alone, or a window's upper end, is therefore no sign that it's stable. Only bare C atoms and chains become graphite, so any other fragments can jam the face, and delay that by over 100 K.", "rev-vdW-DF2": 423.0, "r²SCAN+rVV10": 423.0, "optB88-vdW": 423.0, "RPBE": 848.0}, {"member": "Ni(CH2CHCH2)Cp", "note": "No temperature can be given in RPBE. With shared crowding, 598 K. The precursor's carbon has no sink in the model's main runs, so any that stays shuts the face, and limits the growth by assumption. A lack of deposition by the precursor alone, or a window's upper end, is therefore no sign that it's stable. In the other limit, if its carbon can also become graphite with no barrier, which may be too easy, the precursor alone first goes on depositing at 300 °C in rev-vdW-DF2. Only bare C atoms and chains become graphite, so any other fragments can jam the face, and delay that by over 100 K.", "rev-vdW-DF2": 573.0, "r²SCAN+rVV10": 523.0, "optB88-vdW": 573.0}, {"member": "Ni(CO)4", "note": "Perhaps lower in RPBE. With no Hubbard U, rev-vdW-DF2 forms NiO from its elements with a static energy of -1.50 eV, 40% less in size than r²SCAN+rVV10's -2.51, so it may miss an oxide. The precursor's carbon has no sink in the model's main runs, so any that stays shuts the face, and limits the growth by assumption. A lack of deposition by the precursor alone, or a window's upper end, is therefore no sign that it's stable. In the other limit, if its carbon can also become graphite with no barrier, which may be too easy, the precursor alone first goes on depositing at 75 °C in rev-vdW-DF2. Only bare C atoms and chains become graphite, so any other fragments can jam the face, and delay that by over 100 K.", "rev-vdW-DF2": 348.0, "r²SCAN+rVV10": 348.0, "optB88-vdW": 348.0, "RPBE": 323.0}, {"member": "Ni(EtCp)2", "note": "No temperature can be given in RPBE. The precursor's carbon has no sink in the model's main runs, so any that stays shuts the face, and limits the growth by assumption. A lack of deposition by the precursor alone, or a window's upper end, is therefore no sign that it's stable. In the other limit, if its carbon can also become graphite with no barrier, which may be too easy, the precursor alone first goes on depositing at 350 °C in rev-vdW-DF2. Only bare C atoms and chains become graphite, so any other fragments can jam the face, and delay that by over 100 K.", "rev-vdW-DF2": 623.0, "r²SCAN+rVV10": 598.0, "optB88-vdW": 623.0}, {"member": "Ni(Me-amd)2", "note": "No temperature can be given in RPBE. The precursor's carbon has no sink in the model's main runs, so any that stays shuts the face, and limits the growth by assumption. A lack of deposition by the precursor alone, or a window's upper end, is therefore no sign that it's stable. In the other limit, if its carbon can also become graphite with no barrier, which may be too easy, the precursor alone first goes on depositing at 300 °C in rev-vdW-DF2. Only bare C atoms and chains become graphite, so any other fragments can jam the face, and delay that by over 100 K.", "rev-vdW-DF2": 573.0, "r²SCAN+rVV10": 573.0, "optB88-vdW": 573.0}, {"member": "Ni(acac)2", "note": "No temperature can be given in RPBE. With no Hubbard U, rev-vdW-DF2 forms NiO from its elements with a static energy of -1.50 eV, 40% less in size than r²SCAN+rVV10's -2.51, so it may miss an oxide. The precursor's carbon has no sink in the model's main runs, so any that stays shuts the face, and limits the growth by assumption. A lack of deposition by the precursor alone, or a window's upper end, is therefore no sign that it's stable. Only bare C atoms and chains become graphite, so any other fragments can jam the face, and delay that by over 100 K.", "rev-vdW-DF2": 498.0, "r²SCAN+rVV10": 473.0, "optB88-vdW": 473.0}, {"member": "Ni(dmap)2", "note": "No temperature can be given in RPBE. With shared crowding, 448 K. With no Hubbard U, rev-vdW-DF2 forms NiO from its elements with a static energy of -1.50 eV, 40% less in size than r²SCAN+rVV10's -2.51, so it may miss an oxide. The precursor's carbon has no sink in the model's main runs, so any that stays shuts the face, and limits the growth by assumption. A lack of deposition by the precursor alone, or a window's upper end, is therefore no sign that it's stable. Only bare C atoms and chains become graphite, so any other fragments can jam the face, and delay that by over 100 K.", "rev-vdW-DF2": 423.0, "r²SCAN+rVV10": 448.0, "optB88-vdW": 423.0}, {"member": "Ni(iPr-dad)2", "note": "No temperature can be given in RPBE. With shared crowding, 498 K. The precursor's carbon has no sink in the model's main runs, so any that stays shuts the face, and limits the growth by assumption. A lack of deposition by the precursor alone, or a window's upper end, is therefore no sign that it's stable. In the other limit, if its carbon can also become graphite with no barrier, which may be too easy, the precursor alone first goes on depositing at 200 °C in rev-vdW-DF2. Only bare C atoms and chains become graphite, so any other fragments can jam the face, and delay that by over 100 K.", "rev-vdW-DF2": 473.0, "r²SCAN+rVV10": 498.0, "optB88-vdW": 498.0}, {"member": "Ni(tmeda)Cl2", "note": "With shared crowding, 798 K. The precursor's carbon has no sink in the model's main runs, so any that stays shuts the face, and limits the growth by assumption. A lack of deposition by the precursor alone, or a window's upper end, is therefore no sign that it's stable. In the other limit, if its carbon can also become graphite with no barrier, which may be too easy, the precursor alone first goes on depositing at 500 °C in rev-vdW-DF2. Only bare C atoms and chains become graphite, so any other fragments can jam the face, and delay that by over 100 K. Each functional takes free Ni(tmeda)Cl2 at its own lowest spin, with 0 unpaired electrons in rev-vdW-DF2, but 2 in r²SCAN+rVV10 and 2 in RPBE. On the face they all began from rev-vdW-DF2's spin, so one that favours another may bind it too weakly, by up to several tenths of an eV.", "rev-vdW-DF2": 773.0, "r²SCAN+rVV10": 898.0, "optB88-vdW": 773.0, "RPBE": 598.0}, {"member": "NiCp(NO)", "note": "With shared crowding, 598 K. With no Hubbard U, rev-vdW-DF2 forms NiO from its elements with a static energy of -1.50 eV, 40% less in size than r²SCAN+rVV10's -2.51, so it may miss an oxide. The precursor's carbon has no sink in the model's main runs, so any that stays shuts the face, and limits the growth by assumption. A lack of deposition by the precursor alone, or a window's upper end, is therefore no sign that it's stable. In the other limit, if its carbon can also become graphite with no barrier, which may be too easy, the precursor alone first goes on depositing at 300 °C in rev-vdW-DF2. Only bare C atoms and chains become graphite, so any other fragments can jam the face, and delay that by over 100 K.", "rev-vdW-DF2": 573.0, "r²SCAN+rVV10": 548.0, "optB88-vdW": 598.0, "RPBE": 573.0}, {"member": "NiCp2", "note": "No temperature can be given in RPBE. With shared crowding, 573 K. The precursor's carbon has no sink in the model's main runs, so any that stays shuts the face, and limits the growth by assumption. A lack of deposition by the precursor alone, or a window's upper end, is therefore no sign that it's stable. In the other limit, if its carbon can also become graphite with no barrier, which may be too easy, the precursor alone first goes on depositing at 275 °C in rev-vdW-DF2. Only bare C atoms and chains become graphite, so any other fragments can jam the face, and delay that by over 100 K.", "rev-vdW-DF2": 548.0, "r²SCAN+rVV10": 523.0, "optB88-vdW": 548.0}], "agreement": {"margin": 25.0, "all methods but RPBE": {"on_each_member's_sign": {"agree": 11, "disagree": 0}, "on_each_pair's_order": {"agree": 42, "disagree": 0, "too_close_to_tell": 13}}, "all methods": {"on_each_member's_sign": {"agree": 11, "disagree": 0}, "on_each_pair's_order": {"agree": 39, "disagree": 2, "too_close_to_tell": 14}}, "r²SCAN+rVV10 against rev-vdW-DF2": {"on_each_member's_sign": {"agree": 11, "disagree": 0}, "on_each_pair's_order": {"agree": 43, "disagree": 0, "too_close_to_tell": 12}, "mean_difference": 2.27, "mean_absolute_difference_as_percent_of_the_mean_size": 5.6, "mean_absolute_difference_in_changes_between_members_as_percent_of_their_mean_size": 35.6}, "optB88-vdW against rev-vdW-DF2": {"on_each_member's_sign": {"agree": 11, "disagree": 0}, "on_each_pair's_order": {"agree": 46, "disagree": 0, "too_close_to_tell": 9}, "mean_difference": 2.27, "mean_absolute_difference_as_percent_of_the_mean_size": 1.3, "mean_absolute_difference_in_changes_between_members_as_percent_of_their_mean_size": 9.6}, "RPBE against rev-vdW-DF2": {"on_each_member's_sign": {"agree": 4, "disagree": 0}, "on_each_pair's_order": {"agree": 3, "disagree": 2, "too_close_to_tell": 1}, "mean_difference": 56.2, "mean_absolute_difference_as_percent_of_the_mean_size": 29.5, "mean_absolute_difference_in_changes_between_members_as_percent_of_their_mean_size": 128.1}}}, {"quantity": "the width of the film's window of self-limited growth up to 400 °C, in K (25 for each temperature in it)", "methods_and_checks": ["Our own mean-field simulations of thermal ALD on one face of the film, every 25 °C from 50 to 650 °C, with rate constants from plane-wave DFT: rev-vdW-DF2's structures and vibrations, and each functional's single points. Doses are 10 Pa of the precursor for 2 s and 100 Pa of each co-reactant for 10 s. optB88-vdW is close kin to rev-vdW-DF2, and RPBE has no dispersion, which can give a molecule a false barrier to landing. The model has only the film's own surface and buries free carbon only where a quantity says so, so it can miss the decomposition that ends a real window. It assumes that by-products never return, so that an uphill cycle can run, that a dose of Si or B limits itself, and that just one layer of a compound film can react in a cycle, and mixes freely. It also assumes that H and a co-reactant's own species don't crowd the precursor's, though in DFT's layers they do. Many windows rest on that, so a note gives rev-vdW-DF2's value with shared crowding where it differs. Each cycle has its own list of steps, whose choice can change a carbon-bearing precursor's growth hundreds of times, and decide whether there is any. A full layer can jam, since a step's products need their whole size in it, which can give a false lack of growth. Growth can be very sensitive to those sizes: making one residue 7% smaller cut one cycle's a hundredfold, and giving fragments that differ only in H their own sizes, in place of one, moved some onsets by over 200 K, in several functionals alike. Growth counts as the film's where it's near its composition, the precursor doesn't go on depositing with its residues, and no one foreign solid stays favoured, with over one atom a nm² of its foreign elements on the face, through all the doses (in unlimited growth, the precursor's) of the last cycle, or of most of the last ones where they swing. One usually is after some dose, so a real film may be impure. Growth doesn't count as self-limited where a longer dose of the precursor, or of a co-reactant with Al or Zn, was found to raise the deposit steeply, to several layers. All four functionals put every checked deposition from a halide, a carbonyl or RuO4 too far uphill, by about half of its enthalpy's mean size, so a lack of growth, or etching, may be false even where they agree. This model missed our pass mark against published processes (70% of each outcome right, and temperatures within 50 K, better than guessing their median and 75% in order). So did an earlier version, whose cases guided its changes. It ran at its own doses, on flat faces, and is fitted to no case, but wasn't built blind to any. Growth counted, self-limited or not, at any temperature that the paper tried, unless one foreign solid stayed favoured. The figures are rev-vdW-DF2's. Its new cases are too few for a pass. Of 6 processes that grew the metal, it grew it in 3, but all of those are just old cases with one more dose. In 6 that grew an oxide or a nitride, it grew no metal, but nothing else either. For 7 precursors, its temperatures of decomposition were a mean 219 K from the published ones (42% of the absolute temperature; +162 K with its sign), or 120 K (23%; +40 K) if their carbon can become graphite, against 85 K for guessing their median. Many of the published ones are only upper bounds, and one is disputed. On the old cases, which are no test of the changes, it grew the metal in 19 of the 24 that did (RPBE in 4, and rev-vdW-DF2 in 2 if every adsorbate crowds every other), and wrongly in 3 of the 11 that didn't. It was off by 78 K (16%; +58 K) in 18 lowest reported temperatures of growth, against 47 K for guessing, and by 267 K (50%; +255 K) in 8 of decomposition, or 126 K (24%; +37 K) with graphite, against 86 K. Temperatures outside 50 to 650 °C count as those ends, and without graphite 9 of the 15 precursors didn't decompose below 650 °C. Most of the processes that grew the metal burn the ligands of Ru, Rh or Ir, and none confirms the model's growth from a chloride, or of a silicide or an aluminide. The model also missed our pass mark on published processes for Co, Cu, Ni, Pt, W and four nitrides, with no silicide or aluminide among them. They were listed beforehand, but the model was then changed after runs on closely related cycles, and a few weren't calculated. In rev-vdW-DF2 it grew the metal in 13 of 15 that did (7 if every adsorbate crowds every other, and 4 in RPBE), though two of those were only a Cu precursor's own decomposition. The count stayed at 13 until more of nitrogen's steps were added, which made it 14, but that came after these results had been seen, so the gain is no test. It grew the metal in just 2 of 12 more that had been set aside as poorer tests. It grew a conducting nitride in 2 of 10 that did, and only from 450 °C. Of 28 that gave an oxide, another nitride or nothing, it wrongly grew the conductor in 11 (4 with that crowding), and nothing in 14. With O₂ or O₃ as the only co-reactant, all 12 processes of Co, Cu, Ni and W really gave oxides, but it gave the metal in 7. It was off by a mean 122 K (23% of the absolute temperature; +89 K with its sign) in 11 lowest reported temperatures of growth, most of all on the nitrides, against 79 K for guessing their median. In 11 temperatures of decomposition, many only bounds and none on Cu or Ni, it was off by 264 K (51%; +264 K), or 135 K (26%; +84 K) with graphite, against 66 K. Those figures count as 650 °C the 2 that didn't grow below that, and the 7 that didn't decompose (1 with graphite)."], "members": [{"member": "Ni(CH2CHCH2)2", "note": "With shared crowding, 0 K. The precursor's own deposition leaves 0 K of rev-vdW-DF2's window if its carbon can also become graphite with no barrier. At 200 °C rev-vdW-DF2 favours solid C after Ni(CH2CHCH2)2, by 1.19 eV an atom; and C after HI, by 0.62 eV an atom. The model keeps such atoms on top, for another dose to remove, so a real film may be less pure, or that solid. The precursor's carbon has no sink in the model's main runs, so any that stays shuts the face, and limits the growth by assumption. A lack of deposition by the precursor alone, or a window's upper end, is therefore no sign that it's stable. Only bare C atoms and chains become graphite, so any other fragments can jam the face, and delay that by over 100 K. Up to 400 °C the film is etched as NiI2 in only some functionals (175 to 400 °C in RPBE), so that may be their error. At 175 °C that gas's vapour pressure is about 1e-7 Pa in rev-vdW-DF2, 1e-11 Pa in r²SCAN+rVV10, 1e-8 Pa in optB88-vdW and 1e8 Pa in RPBE.", "rev-vdW-DF2": 100.0, "optB88-vdW": 75.0, "RPBE": 0.0}, {"member": "Ni(CH2CHCH2)Cp", "note": "With shared crowding, 25 K. The precursor's own deposition leaves 25 K of rev-vdW-DF2's window if its carbon can also become graphite with no barrier. At 325 °C rev-vdW-DF2 favours solid C after Ni(CH2CHCH2)Cp, by 0.97 eV an atom; and C after HI, by 0.68 eV an atom. The model keeps such atoms on top, for another dose to remove, so a real film may be less pure, or that solid. The precursor's carbon has no sink in the model's main runs, so any that stays shuts the face, and limits the growth by assumption. A lack of deposition by the precursor alone, or a window's upper end, is therefore no sign that it's stable. In the other limit, if its carbon can also become graphite with no barrier, which may be too easy, the precursor alone first goes on depositing at 300 °C in rev-vdW-DF2. Only bare C atoms and chains become graphite, so any other fragments can jam the face, and delay that by over 100 K.", "rev-vdW-DF2": 125.0, "optB88-vdW": 75.0, "RPBE": 0.0}, {"member": "Ni(CO)4", "note": "With shared crowding, 25 K. With no Hubbard U, rev-vdW-DF2 forms NiO from its elements with a static energy of -1.50 eV, 40% less in size than r²SCAN+rVV10's -2.51, so it may miss an oxide. The precursor's carbon has no sink in the model's main runs, so any that stays shuts the face, and limits the growth by assumption. A lack of deposition by the precursor alone, or a window's upper end, is therefore no sign that it's stable. In the other limit, if its carbon can also become graphite with no barrier, which may be too easy, the precursor alone first goes on depositing at 75 °C in rev-vdW-DF2. Only bare C atoms and chains become graphite, so any other fragments can jam the face, and delay that by over 100 K.", "rev-vdW-DF2": 0.0, "r²SCAN+rVV10": 0.0, "optB88-vdW": 0.0, "RPBE": 0.0}, {"member": "Ni(EtCp)2", "note": "The precursor's carbon has no sink in the model's main runs, so any that stays shuts the face, and limits the growth by assumption. A lack of deposition by the precursor alone, or a window's upper end, is therefore no sign that it's stable. In the other limit, if its carbon can also become graphite with no barrier, which may be too easy, the precursor alone first goes on depositing at 350 °C in rev-vdW-DF2. Only bare C atoms and chains become graphite, so any other fragments can jam the face, and delay that by over 100 K. At 350 °C in r²SCAN+rVV10 the cycles don't settle, but swing, and their mean is given. Such swings need the model's uniform layer, and may not be real.", "rev-vdW-DF2": 0.0, "r²SCAN+rVV10": 0.0, "optB88-vdW": 0.0, "RPBE": 0.0}, {"member": "Ni(Me-amd)2", "note": "With shared crowding, 0 K. The precursor's own deposition leaves 25 K of rev-vdW-DF2's window if its carbon can also become graphite with no barrier. At 325 °C rev-vdW-DF2 favours solid C after Ni(Me-amd)2, by 0.98 eV an atom; and C after HI, by 0.64 eV an atom. The model keeps such atoms on top, for another dose to remove, so a real film may be less pure, or that solid. The precursor's carbon has no sink in the model's main runs, so any that stays shuts the face, and limits the growth by assumption. A lack of deposition by the precursor alone, or a window's upper end, is therefore no sign that it's stable. In the other limit, if its carbon can also become graphite with no barrier, which may be too easy, the precursor alone first goes on depositing at 300 °C in rev-vdW-DF2. Only bare C atoms and chains become graphite, so any other fragments can jam the face, and delay that by over 100 K.", "rev-vdW-DF2": 125.0, "r²SCAN+rVV10": 100.0, "optB88-vdW": 0.0, "RPBE": 0.0}, {"member": "Ni(acac)2", "note": "With shared crowding, 0 K. The precursor's own deposition leaves 0 K of rev-vdW-DF2's window if its carbon can also become graphite with no barrier. At 300 °C rev-vdW-DF2 favours solid C after Ni(acac)2, by 1.00 eV an atom; and C after HI, by 0.70 eV an atom. The model keeps such atoms on top, for another dose to remove, so a real film may be less pure, or that solid. With no Hubbard U, rev-vdW-DF2 forms NiO from its elements with a static energy of -1.50 eV, 40% less in size than r²SCAN+rVV10's -2.51, so it may miss an oxide. The precursor's carbon has no sink in the model's main runs, so any that stays shuts the face, and limits the growth by assumption. A lack of deposition by the precursor alone, or a window's upper end, is therefore no sign that it's stable. Only bare C atoms and chains become graphite, so any other fragments can jam the face, and delay that by over 100 K.", "rev-vdW-DF2": 175.0, "r²SCAN+rVV10": 200.0, "optB88-vdW": 125.0, "RPBE": 0.0}, {"member": "Ni(dmap)2", "note": "With shared crowding, 25 K. At 275 °C rev-vdW-DF2 favours solid C after Ni(dmap)2, by 1.07 eV an atom; and C after HI, by 0.67 eV an atom. The model keeps such atoms on top, for another dose to remove, so a real film may be less pure, or that solid. With no Hubbard U, rev-vdW-DF2 forms NiO from its elements with a static energy of -1.50 eV, 40% less in size than r²SCAN+rVV10's -2.51, so it may miss an oxide. The precursor's carbon has no sink in the model's main runs, so any that stays shuts the face, and limits the growth by assumption. A lack of deposition by the precursor alone, or a window's upper end, is therefore no sign that it's stable. Only bare C atoms and chains become graphite, so any other fragments can jam the face, and delay that by over 100 K. Growth counts as self-limited at 525 °C in rev-vdW-DF2, though it's unlimited at a lower temperature. Only thresholds tell the two apart, so it may still rise in step with the dose. Up to 400 °C the film is etched as NiI2 in only some functionals (400 °C in r²SCAN+rVV10; 175 to 400 °C in RPBE), so that may be their error. At 175 °C that gas's vapour pressure is about 1e-7 Pa in rev-vdW-DF2, 1e-11 Pa in r²SCAN+rVV10, 1e-8 Pa in optB88-vdW and 1e8 Pa in RPBE.", "r²SCAN+rVV10": 200.0, "RPBE": 0.0}, {"member": "Ni(iPr-dad)2", "note": "With shared crowding, 0 K. The precursor's own deposition leaves 0 K of rev-vdW-DF2's window if its carbon can also become graphite with no barrier. At 300 °C rev-vdW-DF2 favours solid C after Ni(iPr-dad)2, by 1.03 eV an atom; and C after HI, by 0.75 eV an atom. The model keeps such atoms on top, for another dose to remove, so a real film may be less pure, or that solid. The precursor's carbon has no sink in the model's main runs, so any that stays shuts the face, and limits the growth by assumption. A lack of deposition by the precursor alone, or a window's upper end, is therefore no sign that it's stable. In the other limit, if its carbon can also become graphite with no barrier, which may be too easy, the precursor alone first goes on depositing at 200 °C in rev-vdW-DF2. Only bare C atoms and chains become graphite, so any other fragments can jam the face, and delay that by over 100 K.", "rev-vdW-DF2": 125.0, "r²SCAN+rVV10": 125.0, "optB88-vdW": 50.0, "RPBE": 0.0}, {"member": "Ni(tmeda)Cl2", "note": "With shared crowding, 0 K. The precursor's carbon has no sink in the model's main runs, so any that stays shuts the face, and limits the growth by assumption. A lack of deposition by the precursor alone, or a window's upper end, is therefore no sign that it's stable. In the other limit, if its carbon can also become graphite with no barrier, which may be too easy, the precursor alone first goes on depositing at 500 °C in rev-vdW-DF2. Only bare C atoms and chains become graphite, so any other fragments can jam the face, and delay that by over 100 K. Each functional takes free Ni(tmeda)Cl2 at its own lowest spin, with 0 unpaired electrons in rev-vdW-DF2, but 2 in r²SCAN+rVV10 and 2 in RPBE. On the face they all began from rev-vdW-DF2's spin, so one that favours another may bind it too weakly, by up to several tenths of an eV.", "rev-vdW-DF2": 250.0, "r²SCAN+rVV10": 100.0, "RPBE": 0.0}, {"member": "NiCl2", "note": "With shared crowding, 250 K. At 250 °C rev-vdW-DF2 favours solid NiCl2 after NiCl2, by 0.07 eV an atom. The model keeps such atoms on top, for another dose to remove, so a real film may be less pure, or that solid. For this halide the functionals may err downhill. rev-vdW-DF2's enthalpy of NiCl2(g) → Ni(s) + Cl2(g) at 25 °C is 0.29 eV, 63% under CCSD(T)'s 0.78 (which uses the metal's measured sublimation), and optB88-vdW's is near it. So their growth, above all by the precursor alone, may be false or begin too cold. In rev-vdW-DF2 NiCl2's dose is over 10,000 times its vapour pressure at 50 to 275 °C, so it would probably just condense there. The model doesn't let it, so any growth there may be false.", "r²SCAN+rVV10": 200.0, "RPBE": 175.0}, {"member": "NiCp(NO)", "note": "With shared crowding, 200 K. The precursor's own deposition leaves 25 K of rev-vdW-DF2's window if its carbon can also become graphite with no barrier. At 350 °C rev-vdW-DF2 favours solid C after NiCp(NO), by 1.21 eV an atom; and C after HI, by 0.70 eV an atom. The model keeps such atoms on top, for another dose to remove, so a real film may be less pure, or that solid. With no Hubbard U, rev-vdW-DF2 forms NiO from its elements with a static energy of -1.50 eV, 40% less in size than r²SCAN+rVV10's -2.51, so it may miss an oxide. The precursor's carbon has no sink in the model's main runs, so any that stays shuts the face, and limits the growth by assumption. A lack of deposition by the precursor alone, or a window's upper end, is therefore no sign that it's stable. In the other limit, if its carbon can also become graphite with no barrier, which may be too easy, the precursor alone first goes on depositing at 300 °C in rev-vdW-DF2. Only bare C atoms and chains become graphite, so any other fragments can jam the face, and delay that by over 100 K.", "optB88-vdW": 75.0, "RPBE": 0.0}, {"member": "NiCp2", "note": "With shared crowding, 0 K. The precursor's own deposition leaves 0 K of rev-vdW-DF2's window if its carbon can also become graphite with no barrier. At 325 °C rev-vdW-DF2 favours solid C after NiCp2, by 1.04 eV an atom; and C after HI, by 0.68 eV an atom. The model keeps such atoms on top, for another dose to remove, so a real film may be less pure, or that solid. The precursor's carbon has no sink in the model's main runs, so any that stays shuts the face, and limits the growth by assumption. A lack of deposition by the precursor alone, or a window's upper end, is therefore no sign that it's stable. In the other limit, if its carbon can also become graphite with no barrier, which may be too easy, the precursor alone first goes on depositing at 275 °C in rev-vdW-DF2. Only bare C atoms and chains become graphite, so any other fragments can jam the face, and delay that by over 100 K. ", "rev-vdW-DF2": 125.0, "optB88-vdW": 50.0, "RPBE": 0.0}]}]}